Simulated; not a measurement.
{"formula": "Cu3NiTi8S16", "space_group": "R3m", "property": "magnetic ground state among collinear orders", "method": {"name": "r²SCAN", "program": "dft", "known_error": "On metals of V to Ni other than oxides and halides in our tests, it told rightly whether a magnet has a net moment or is an antiferromagnet in 82 of 96, made strong magnets' net moments 14% too large on average, and gave moments to 13 of 22 that have no magnetic order. Its competing phases and elements may have used any of our builds. Put on one zero, their energies agreed within 0.13 meV per atom in nine of ten, but about one magnetic run in fifty ended in another state."}, "notes": ["The moments are spins alone, and a site's is that within a sphere whose radius is about 0.4 of its atom's shortest bond.", "A label such as Ti1 counts that element's sites, in the structure's order.", "The polarisation is averaged over about 0.1 eV.", "Moments that are too large can reverse the polarisation's sign, as they do in iron.", "In our tests r²SCAN made most magnetic metals' net moments too large, a few by over half. A weak moment can be several times too large, and even a large one may not be real.", "Without a U, r²SCAN can turn an insulating sulfide or selenide with moments into a metal, as r²SCAN did GaV₄S₈ in our tests, though most such metals had no gap in HSE06 either."], "caution": "Some of these results are doubtful; see the notes after them.", "structure": {"cell": {"a": 7.038, "c": 34.482}, "sites": [["Cu", "3a", 0, 0, 0], ["Cu", "3a", 0, 0, 0.1245], ["Cu", "3a", 0, 0, 0.4992], ["Ni", "3a", 0, 0, 0.6246], ["Ti", "3a", 0, 0, 0.3094], ["Ti", "3a", 0, 0, 0.814], ["Ti", "9b", 0.1682, 0.8318, 0.3949], ["Ti", "9b", 0.1688, 0.8312, 0.8965], ["S", "3a", 0, 0, 0.1896], ["S", "3a", 0, 0, 0.4343], ["S", "3a", 0, 0, 0.6878], ["S", "3a", 0, 0, 0.9349], ["S", "9b", 0.1598, 0.8402, 0.7696], ["S", "9b", 0.1646, 0.8354, 0.2701], ["S", "9b", 0.1726, 0.8274, 0.5217], ["S", "9b", 0.1739, 0.8261, 0.0209]], "relaxed_in": "r²SCAN", "starting_structure": "a guess, made by putting other elements into another crystal's structure, and relaxing or resizing it with learned potentials"}, "values": {"magnetic_order": "ferrimagnetic", "kind_of_order_is_decided_in_this_method": false, "net_moment_μB_per_formula_unit": 2.16, "magnetisation_T": 0.051, "site_moments_μB": {"Ni": -0.31, "Ti1": 0.28, "Ti2": 0.26, "Ti3": 0.22, "Ti4": 0.3}, "spin_polarisation_at_fermi_level_percent": 57, "list_of_orders": [{"order": "the ground state's order (spins opposed in none of the Ti2–Ti3 pairs at 3.58 Å, all of the Ni–Ti3 pairs at 4.10 Å and all of the Ni–Ti4 pairs at 4.11 Å)", "energy_meV_per_magnetic_atom": 0}, {"order": "spins opposed in all of the Ti2–Ti3 pairs at 3.58 Å, all of the Ni–Ti3 pairs at 4.10 Å and all of the Ni–Ti4 pairs at 4.11 Å", "energy_meV_per_magnetic_atom": 2.7}, {"order": "no moments", "energy_meV_per_magnetic_atom": 3.1}]}, "ground_state": {"method": "r²SCAN", "program": "dft", "energy_above_hull_meV_per_atom": 0}, "notes_on_the_results": {"notes": ["By their coarse meshes of k-points, the list's energies can be several meV off.", "The magnetic order is undecided, since the lowest states are too close to rank with confidence. One of them has opposed spins and no net moment, and the values are for another. Spins are parallel out to 3.59 Å, and opposed in all of the Ni–Ti3 pairs at 4.10 Å and in all of the Ni–Ti4 pairs at 4.11 Å. DFT often gives a metal weak moments that the real one lacks, so this one's may not be real.", "This is the lowest state found from 70 collinear starts. The list's distances and energies, per Ni or Ti atom, are from rougher runs with fewer k-points, on the structure relaxed from parallel spins. Some spins of a parallel start turned over by themselves, so there is no relaxed parallel state to compare with. The list leaves out further states, from +3.4 up."]}}